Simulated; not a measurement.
{"formula": "Sr5W2N7", "space_group": "P-1", "property": "Bader charges", "method": {"name": "r²SCAN, with Bader's analysis of the density", "program": "our DFT code", "known_error": "In our tests on over 100 crystals, our DFT code's and VASP's mean charges of an element differed by 0.01 e in the median, and by about 0.3 e at most, in perchlorates, where our DFT code's match a calculation with all the electrons."}, "notes": ["Sites are numbered by element in the order of the structure's list, and are given only where an element's atoms differ by 0.05 e or more.", "A Bader charge is not an oxidation state: in a salt it's usually smaller, and in an alloy it also counts how the atoms share the space.", "Our own script averages the atoms' charges, and gives any maximum of the density on a bond between two like atoms of a non-metal or metalloid to those atoms.", "The values leave out spin–orbit coupling.", "The remaining notes are on the crystal's structure and ground state.", "The gap in r²SCAN is typically 20 to 30% too narrow, by our tests."], "values": {"mean_charges_e": {"Sr": 1.5, "W": 2.1, "N": -1.67}, "charges_of_unlike_sites_e": {"W1": 1.93, "W2": 2.27, "N1": -1.62, "N2": -1.67, "N3": -1.69, "N4": -1.67, "N5": -1.65, "N6": -1.69, "N7": -1.7}, "mean_basin_volumes_Å3": {"Sr": 18.4, "W": 13.4, "N": 19.2}}, "structure": {"cell": {"a": 6.466, "b": 9.338, "c": 9.346, "alpha": 64.42, "beta": 83.8, "gamma": 89.22}, "sites": [["Sr", "2i", 0.0968, 0.2074, 0.4243], ["Sr", "2i", 0.2041, 0.4153, 0.6487], ["Sr", "2i", 0.239, 0.0125, 0.0539], ["Sr", "2i", 0.345, 0.5926, 0.178], ["Sr", "2i", 0.401, 0.8471, 0.74], ["W", "2i", 0.0794, 0.3533, 0.026], ["W", "2i", 0.3787, 0.7848, 0.416], ["N", "2i", 0.0239, 0.5483, 0.8274], ["N", "2i", 0.088, 0.8115, 0.9601], ["N", "2i", 0.1488, 0.6731, 0.401], ["N", "2i", 0.2688, 0.9478, 0.4618], ["N", "2i", 0.3503, 0.2944, 0.043], ["N", "2i", 0.4542, 0.1337, 0.7806], ["N", "2i", 0.466, 0.3476, 0.4197]], "relaxed_in": "r²SCAN", "starting_structure": "a guess, made by putting other elements into another crystal's structure, and relaxing or resizing it with learned potentials"}, "ground_state": {"method": "r²SCAN", "program": "our DFT code", "energy_above_hull_meV_per_atom": 0, "magnetic_order": "none"}, "run_times": {"this_property": ["Our DFT code, r²SCAN single point with Bader charges (28 atoms, 80 k-points): 20 s on 16 vCPUs (AMD EPYC)."]}}